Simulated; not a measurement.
{"property": "segregation of a dopant, solute or vacancy to a planar fault", "host": "TiN", "host_structure": "rock-salt", "fault": "top of the slip by 1/2[1 -1 0] on (1 1 0)", "guest": "Cu on a site of Ti", "series": ["Guests on sites of Ti at the top of the slip by 1/2[1 -1 0] on (1 1 0) in rock-salt TiN"], "definition": "A segregation energy is that of the cell with the guest at a site, less that with it at the reference, 11.4 Å from the fault's middle. A negative one means that the fault binds the guest. The crystal has slipped by 0.50 of the vector, where its energy is highest, so a negative one lowers the barrier to slip.", "method": "r²SCAN, with plane waves and PAW, in a fixed periodic cell of 120 sites, in which the faults lie 23 Å apart and the guest 7.3 Å from its images. The learned potential PET-MAD, which knows no charge, relaxed 15 starts, with the guest or its neighbours pushed off each site. r²SCAN relaxed every atom, from each ideal site, keeping each start's symmetry, with each atomic plane's centre held sideways. The plane waves faded out smoothly about a cutoff of 510 eV, with Gaussian smearing of 0.2 eV, and energies are taken to zero width. It was relaxed on 4×4×1 k-points, and its energy is on 10×10×2. The DFT code's search for lower electronic states ran on each final structure, on the coarser mesh, and included magnetic ones. PBEsol and RPBE repeated the main sites as single points on r²SCAN's structures, at 480 and 480 eV. The structures were scaled by 0.993 for PBEsol and 1.010 for RPBE, which brings the pure host to that functional's own volume. There is no spin–orbit coupling, and no vibration or temperature. Neighbours are listed out to 2.58 Å, or to 1.22 times the nearest one's distance if that is more. As the guest left the centre of a far site, it was also pushed that way at each site where it had stayed at the centre, and relaxed again.", "known_errors": "These segregation energies haven't been checked against measurements. Wider or longer cells, or denser k-meshes, moved the energies of ten substitutional solutes in nonmagnetic elemental metals by 0.005 eV (5%) on average, and at most by 0.02. Larger cells weren't tried in compounds. A search with three times the starts and no symmetry changed one of 13 cases drawn at random, none of them an interstitial, by over 0.01 eV. That was Ni in TiN, by 0.06, which can leave its site in several directions. A metal's expansion is an estimate, corrected by the finer mesh's stress and a guessed stiffness, and can differ by 0.05 Å from its relaxed structure's.", "segregation_energy_on_the_site_nearest_the_fault's_middle_eV": {"r2SCAN": -0.806, "PBEsol": -0.812, "RPBE": -0.762}, "agreement": "The methods agree on the sign. They span 0.05, or 6% of their mean size.", "sites": [{"height_ang": 1.0, "segregation_energy_eV": {"r2SCAN": -0.806, "PBEsol": -0.812, "RPBE": -0.762}, "r2SCAN": {"without_the_guest": {"neighbours_ang": "1 N at 1.997, 2 N at 2.047, 2 N at 2.116", "bader_charge_e": 1.76}, "neighbours_ang": "1 N at 1.952, 2 N at 2.150, 2 N at 2.202", "move_off_the_site_ang": 0.11, "bader_charge_e": 0.71, "segregation_on_the_coarser_mesh_eV": -0.816}}, {"height_ang": 2.41, "segregation_energy_eV": {"r2SCAN": -0.356, "PBEsol": -0.383, "RPBE": -0.424}, "r2SCAN": {"without_the_guest": {"neighbours_ang": "2 N at 2.065, 2 N at 2.116, 2 N at 2.128", "bader_charge_e": 1.86}, "neighbours_ang": "2 N at 1.848, 2 N at 2.334", "move_off_the_site_ang": 1.04, "bader_charge_e": 0.46, "segregation_on_the_coarser_mesh_eV": -0.368}}, {"height_ang": 3.91, "segregation_energy_eV": {"r2SCAN": -0.013}, "r2SCAN": {"without_the_guest": {"neighbours_ang": "2 N at 2.116, 4 N at 2.124", "bader_charge_e": 1.81}, "neighbours_ang": "2 N at 2.112, 2 N at 2.152, 2 N at 2.317", "move_off_the_site_ang": 0.12, "bader_charge_e": 0.77, "segregation_on_the_coarser_mesh_eV": -0.02}}, {"height_ang": 9.9, "segregation_energy_eV": {"r2SCAN": 0.009}, "r2SCAN": {"without_the_guest": {"neighbours_ang": "6 N at 2.116", "bader_charge_e": 1.83}, "neighbours_ang": "2 N at 2.106, 2 N at 2.162, 2 N at 2.277", "move_off_the_site_ang": 0.13, "bader_charge_e": 0.78, "segregation_on_the_coarser_mesh_eV": -0.002}}, {"height_ang": 11.39, "role": "the reference", "stands_at_eV": 0.0, "r2SCAN": {"without_the_guest": {"neighbours_ang": "6 N at 2.116", "bader_charge_e": 1.83}, "neighbours_ang": "2 N at 2.120, 2 N at 2.164, 2 N at 2.256", "move_off_the_site_ang": 0.1, "bader_charge_e": 0.78}}], "relaxation_volume_at_the_reference_from_the_cell's_pressure_r2SCAN_ang3": 0.4, "clean_fault_r2SCAN": {"energy_mJ_per_m2": 1446, "expansion_along_the_normal_ang": 0.37, "volume_for_each_site_ang3": 9.63}, "perfect_crystal_r2SCAN": {"space_group": "Fm-3m (225)", "unstrained_cell_to_which_the_indices_refer": {"a_ang": 4.232, "b_ang": 4.232, "c_ang": 4.232, "alpha": 90.0, "beta": 90.0, "gamma": 90.0}, "bulk_modulus_at_fixed_shape_and_sites_GPa": 296}, "structures_r2SCAN": {"about": "The atoms are those nearest the guest, in Å from it, with z along the fault's normal.", "cell_ang": [[5.985, -4.232, 0.0], [5.985, 4.232, 0.0], [0.0, -2.116, 22.804]], "at_a_height_of_1.0_ang": ["Cu 0.000 0.000 0.000", "N 0.000 0.000 -1.952", "N -1.520 0.000 1.520", "N 1.520 0.000 1.520", "N 0.000 2.200 0.111", "N 0.000 -2.199 0.111", "Ti 0.000 -2.073 -1.877", "Ti 0.000 2.074 -1.878", "Ti 2.959 0.000 0.137", "Ti -2.959 0.000 0.137", "Ti 0.000 -0.001 2.973", "Ti -1.484 2.105 1.501", "Ti 1.484 2.105 1.501", "Ti -1.485 -2.105 1.500", "Ti 1.485 -2.105 1.500", "N 2.980 0.000 -1.877", "N -2.980 0.000 -1.877", "Ti -1.504 0.000 -3.312", "Ti 1.504 0.000 -3.312", "N -2.992 -2.115 0.091", "N 2.992 -2.115 0.091", "N 0.000 2.116 3.019", "N 0.000 -2.115 3.020"], "at_the_reference": ["Cu 0.000 0.000 0.000", "N 1.555 0.001 -1.442", "N -1.555 0.001 -1.442", "N 0.000 -2.160 0.106", "N 0.000 2.163 0.106", "N -1.546 0.002 1.643", "N 1.546 0.002 1.643", "Ti 0.000 0.002 -2.880", "Ti 1.492 -2.096 -1.385", "Ti -1.492 -2.096 -1.385", "Ti -1.493 2.099 -1.384", "Ti 1.493 2.099 -1.384", "Ti 2.977 0.001 0.106", "Ti -2.977 0.001 0.106", "Ti 1.489 -2.090 1.585", "Ti -1.489 -2.090 1.585", "Ti -1.489 2.092 1.586", "Ti 1.489 2.092 1.586", "Ti 0.000 0.001 3.070", "N 0.000 -2.113 -2.887", "N 0.000 2.116 -2.887", "N 2.993 -2.115 0.102", "N -2.993 -2.115 0.102", "N 0.000 -2.114 3.090", "N 0.000 2.117 3.090"]}, "run_times": ["r²SCAN relaxation of the perfect crystal, in the DFT code (2 atoms): 21 s on 8 vCPUs (AMD EPYC).", "r²SCAN single points of the perfect crystal, in the DFT code (30 atoms): 442 s on 8 vCPUs (AMD EPYC).", "r²SCAN relaxations and single points along a slip, in the DFT code, 6 runs (30 atoms): 153 to 212 s each on 16 vCPUs (AMD EPYC).", "a search of a guest's sites and forms on the learned potential PET-MAD (120 atoms): 38 s on 16 vCPUs (Intel Xeon).", "r²SCAN runs of the wide cell without a guest, in the DFT code, 2 runs (120 atoms): 183 to 891 s each on 16 vCPUs (AMD EPYC, Intel Xeon).", "r²SCAN relaxation and single point of a guest at one site, in the DFT code, 6 runs (120 atoms): 940 to 1,821 s each on 16 vCPUs (AMD EPYC, Intel Xeon).", "PBEsol search for the perfect crystal's volume, in the DFT code (2 atoms): 8 s on 8 vCPUs (AMD EPYC).", "PBEsol single points on r²SCAN's structures, in the DFT code, 3 runs (120 atoms): 389 to 621 s each on 16 vCPUs (Intel Xeon, Intel Xeon 6975P-C).", "RPBE search for the perfect crystal's volume, in the DFT code (2 atoms): 6 s on 8 vCPUs (AMD EPYC).", "RPBE single points on r²SCAN's structures, in the DFT code, 3 runs (120 atoms): 425 to 752 s each on 16 vCPUs (AMD EPYC, AMD EPYC 9755)."]}